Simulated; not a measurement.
{"property": "cleavage with guests", "host": "Si", "host_structure": "diamond-cubic", "plane": "(1 0 0)", "guest": "P on Si sites", "coverage": "1.69 per nm², which is 1 in 4 of the plane's own cells", "series": ["The cleavage of diamond-cubic Si on (1 0 0), with guests on Si sites, 1 in 4 cells", "The cleavage of diamond-cubic Si on (1 0 0), with P on Si sites"], "definition": "The guests lie in an ordered sheet at the cut. The work of separation is the energy to part the crystal at a cut, per unit area, and so is the sum of the two new faces' energies. The rigid one moves the two sides apart with no atom relaxed, and the traction is its slope with the opening. The relaxed work's change for each guest is the guest's energy on the new face less that in the crystal, which is the segregation energy in Rice and Wang's theory of embrittlement. A negative one weakens the crystal. The number of guests is fixed, as in a fast fracture, and every cell is neutral. The relaxed work takes them from their lowest form in the crystal to their lowest on a face, and the rigid one parts the crystal as it has relaxed around them. The rigid values are those of one cut. The cut one layer further along, or one that leaves the guests on the other half, can be weaker. Other defects of the same atoms in the crystal, such as an interstitial guest beside a vacancy, weren't searched, and may be lower. The z axis is the plane's normal, so a slab's upper face is (1 0 0).", "method": "r²SCAN in VASP 6.6.1 (a patched build), on 56 sites that are 19.0 Å thick, in a cell of 7.69 × 7.69 Å, with about 12.5 Å of vacuum once they're apart. The learned potential PET-MAD ranked the plane's cuts, of which r²SCAN's lowest was taken, and searched the clean faces for a reconstruction in this cell. It then relaxed the guest from the faces' outermost Si sites, and from each sort of Si site in the crystal, in 58 relaxations. r²SCAN relaxed the lowest forms, and every value and structure here is DFT's. In the crystal the plane's lattice and the cell's lean were held, and its height relaxed on the coarser mesh, so the traction at no opening isn't quite zero. Moments were tried with the guest in the crystal and on a face. Proposed forms in which a layer peels off, or a whole dense plane of a clean face slides onto other sites, were left out, since in a metastable crystal they begin another phase. The slab's middle, with 16 of its atoms, was held as in the crystal. The rest was relaxed on 8 k-points, and the energy is on 18 k-points, with Gaussian smearing of 0.1 eV and, where its faces differ, a dipole correction. A relaxation had that only if the slab has a gap and its two vacuum levels differ by over 1 eV. The closed cell has the same points in the plane, and its cut was opened by lengthening its third vector, with fewer points along that as it opens. All values are from plane waves to 600 eV and the PAW datasets Si and P_h. Stresses were corrected for the basis's Pulay stress. Moments, parallel on each face, were tried on the atoms that lose bonds, in the rigid cut and in any low slab with a gap under 0.6 eV. A magnetic state is given if it's over 4 meV lower, so where moments are just setting in, a traction can be too high by a few per cent of the peak. PBEsol and r²SCAN+rVV10 repeated the key energies, and the traction at r²SCAN's peak, as single points on its structures, strained to their own lattices, but for r²SCAN+rVV10, which is on r²SCAN's. HSE06 repeated the relaxed work on the unstrained structures and 4 k-points, with r²SCAN's change to the finer mesh added. The other functionals had the starting moments of r²SCAN's magnetic states, and tried no others. Bader's charges are from critic2. Its grid moves them by up to 0.04 e among the perfect crystal's like atoms, whose mean is given. In Si's buckled faces they make the raised atoms positive, though those are usually held to take the electrons, so they aren't a measure of how the dangling bonds are filled. Neighbours are listed out to 2.87 Å, or to 1.22 times the nearest one's distance if that is more, and gaps are those on the k-mesh. There is no spin–orbit coupling, zero-point motion or temperature.", "known_errors": "Values of this sort haven't been checked against measurements. In a few tests, a finer k-mesh, a thicker slab or single points in a second code, our DFT code, moved a guest's change in the relaxed work by about 0.01 eV, or under 1% of its cell's work. A harder search of 9 random cases moved none by over 0.01 eV. Those forms are included, but a face, or a guest on a site, may have a lower one too. The changes in the rigid work and the traction depend far more on the guest's form, and on how it lies to the cut: with N in AlN, two equally low forms give the first as 0.0 and −1.0 eV. ", "doubts": ["Some of these results are doubtful; see the notes after them."], "change_in_the_relaxed_work_eV_per_guest": {"r2SCAN": -1.46, "PBEsol": -1.01, "r2SCAN+rVV10": -1.41, "HSE06": -1.52}, "agreement_on_that_change": "The methods agree on the sign. They span 0.51 eV, or 38% of their mean size.", "change_in_the_relaxed_work_percent": {"r2SCAN": -13.5, "PBEsol": -10.3, "r2SCAN+rVV10": -12.0, "HSE06": -14.3}, "change_in_the_rigid_work_eV_per_guest": {"r2SCAN": -1.81, "PBEsol": -1.35, "r2SCAN+rVV10": -1.76}, "change_in_the_peak_traction_percent": {"r2SCAN": -5.4, "PBEsol": -2.4, "r2SCAN+rVV10": -5.0}, "agreement_on_the_traction's_change": "The methods agree on the sign. They span 3 percentage points, or 70% of their mean size.", "relaxed_work_of_separation_J_per_m2": {"with_guests": {"r2SCAN": 2.53, "PBEsol": 2.4, "r2SCAN+rVV10": 2.82, "HSE06": 2.46}, "clean": {"r2SCAN": 2.93, "PBEsol": 2.68, "r2SCAN+rVV10": 3.2, "HSE06": 2.87}}, "peak_traction_GPa": {"with_guests": {"r2SCAN": 31.9, "PBEsol": 29.3, "r2SCAN+rVV10": 32.2}, "clean": {"r2SCAN": 33.8, "PBEsol": 30.1, "r2SCAN+rVV10": 33.9}}, "cut": {"bonds_broken_in_the_cell": "8 Si–Si of 2.36 Å", "outermost_atoms": "4 Si on both faces", "gap_between_its_atomic_planes_ang": 1.36}, "perfect_crystal_r2SCAN": {"space_group": "Fd-3m (227)", "conventional_cell_to_which_the_indices_refer": {"a_ang": 5.44}, "gap_eV": 0.8, "atoms": [{"element": "Si", "neighbours_ang": "4 Si at 2.356", "bader_charge_e": 0.0}]}, "guest_in_the_crystal_r2SCAN": {"distance_from_the_cut's_middle_ang": 0.67, "neighbours_ang": "4 Si at 2.346", "bader_charge_e": -1.47, "expansion_along_the_normal_ang": -0.08, "gap_eV": 0.0, "starts_on_the_coarser_mesh": [{"start": "one of the search's", "ended": "as the one given"}, {"start": "a shake of the best", "energy_eV": 0.0}], "structure": {"cell_ang": [[7.693, 0.0, 0.0], [0.0, 7.693, 0.0], [-1.923, -1.923, 18.962]], "atoms_ang": ["Si 0.000 1.919 0.666", "Si 3.830 3.850 2.020", "Si 1.923 3.845 3.389", "Si 5.771 5.771 4.700", "Si 3.855 5.770 6.078", "Si 7.690 7.691 7.451", "Si 5.767 7.693 8.811", "Si 9.619 9.620 10.156", "Si 7.695 9.618 11.513", "Si 11.539 11.539 12.907", "Si 9.595 11.542 14.253", "Si 13.460 13.480 15.587", "Si 11.540 13.458 16.932", "Si -0.005 5.769 0.675", "Si 3.828 7.694 2.016", "Si 1.923 7.695 3.387", "Si 5.771 9.615 4.735", "Si 3.849 9.615 6.092", "Si 7.689 11.544 7.443", "Si 5.768 11.542 8.804", "Si 9.621 13.459 10.164", "Si 7.695 13.461 11.516", "Si 11.539 15.388 12.869", "Si 9.615 15.387 14.220", "Si 13.464 17.292 15.591", "Si 11.541 17.315 16.932", "Si 15.387 19.233 18.312", "Si 3.847 1.928 0.666", "Si 7.712 3.846 2.017", "Si 5.772 3.824 3.356", "Si 9.616 5.771 4.738", "Si 7.685 5.773 6.081", "Si 11.544 7.689 7.444", "Si 9.621 7.689 8.804", "Si 13.459 9.621 10.164", "Si 11.537 9.625 11.526", "Si 15.388 11.539 12.873", "Si 13.486 11.538 14.252", "Si 17.309 13.482 15.591", "Si 15.382 13.463 16.941", "Si 19.233 15.387 18.257", "Si 3.852 5.770 0.676", "Si 7.709 7.690 2.018", "Si 5.768 7.715 3.354", "Si 9.616 9.616 4.742", "Si 7.692 9.615 6.095", "Si 11.543 11.543 7.442", "Si 9.617 11.543 8.796", "Si 13.461 13.460 10.166", "Si 11.540 13.455 11.529", "Si 15.388 15.387 12.865", "Si 13.465 15.387 14.219", "Si 17.313 17.294 15.589", "Si 15.391 17.310 16.941", "Si 19.233 19.233 18.285", "P 15.386 15.387 18.285"]}}, "guest_on_a_face_r2SCAN": {"face": "upper", "height_over_the_host's_outermost_atom_ang": -0.09, "neighbours_ang": "1 Si at 2.297, 2 Si at 2.327", "bader_charge_e": -1.24, "moment_muB": 0.01, "slab_gap_eV": 0.19, "ionisation_energy_of_the_highest_filled_level_which_may_be_a_surface_state_eV": {"upper_face": 5.2, "lower_face": 5.15}, "moment_muB_per_cell": 0.99, "starts_on_the_coarser_mesh": [{"start": "one of the search's", "energy_eV": 0.16, "face": "upper", "height_over_the_host's_outermost_atom_ang": -0.15, "neighbours_ang": "1 Si at 2.266, 2 Si at 2.339"}, {"start": "a trial of moments", "ended": "as the one given"}, {"start": "a shake of the best", "energy_eV": 0.0}], "structure": {"cell_ang": [[7.693, 0.0, 0.0], [0.0, 7.693, 0.0], [0.0, 0.0, 30.2]], "atoms_ang": ["Si -0.992 1.923 6.840", "Si 3.955 3.742 7.574", "Si 1.923 3.847 8.821", "Si 5.801 5.770 10.438", "Si 3.827 5.770 11.690", "Si 7.693 7.693 13.050", "Si 5.770 7.693 14.410", "Si 9.617 9.617 15.770", "Si 7.693 9.617 17.130", "Si 11.578 11.540 18.501", "Si 9.606 11.540 19.757", "Si 13.477 13.485 21.369", "Si 11.410 13.505 22.574", "Si -0.633 5.770 6.126", "Si 3.955 7.798 7.574", "Si 1.923 7.693 8.820", "Si 5.738 9.616 10.438", "Si 3.778 9.617 11.693", "Si 7.693 11.540 13.050", "Si 5.770 11.540 14.410", "Si 9.617 13.463 15.770", "Si 7.693 13.463 17.130", "Si 11.597 15.387 18.474", "Si 9.637 15.387 19.720", "Si 13.476 17.288 21.370", "Si 11.410 17.269 22.574", "Si 15.947 19.233 23.943", "Si 4.479 1.924 6.126", "Si 7.584 3.951 7.575", "Si 5.770 3.847 9.111", "Si 9.645 5.770 10.228", "Si 7.762 5.770 11.693", "Si 11.540 7.693 13.050", "Si 9.617 7.693 14.410", "Si 13.463 9.617 15.770", "Si 11.540 9.617 17.130", "Si 15.337 11.540 18.496", "Si 13.458 11.540 19.975", "Si 17.281 13.477 21.048", "Si 15.532 13.483 22.592", "Si 18.260 15.387 23.695", "Si 4.838 5.770 6.840", "Si 7.584 7.588 7.574", "Si 5.770 7.693 9.110", "Si 9.588 9.616 10.228", "Si 7.713 9.617 11.690", "Si 11.540 11.540 13.050", "Si 9.617 11.540 14.410", "Si 13.463 13.463 15.770", "Si 11.540 13.463 17.130", "Si 15.353 15.387 18.483", "Si 13.468 15.387 19.939", "Si 17.281 17.296 21.048", "Si 15.532 17.291 22.592", "Si 18.155 19.233 23.350", "P 15.969 15.387 23.857"]}}, "clean_slab_r2SCAN": {"slab_gap_eV": 0.26, "ionisation_energy_of_the_highest_filled_level_which_may_be_a_surface_state_eV": 5.23, "largest_move_from_the_crystal's_sites_ang": 1.15, "gain_over_the_plane's_own_cell_by_reconstructing_J_per_m2": 1.78}, "rigid_opening_with_guests_r2SCAN": {"columns": ["opening_ang", "energy_J_per_m2", "traction_GPa", "gap_eV", "largest_moment_muB"], "rows": ["0 | 0.0 | -0.17 | 0.0 | –", "0.25 | 0.248 | 18.9 | 0.0 | –", "0.45 | 0.733 | 28.7 | 0.0 | –", "0.65 | 1.357 | 31.9 | 0.0 | –", "0.9 | 2.122 | 27.6 | 0.0 | –", "1.4 | 3.205 | 15.6 | 0.0 | 0.06", "2.2 | 3.994 | 5.7 | 0.0 | 0.13", "apart | 4.388 | – | 0.0 | 0.22"]}, "rigid_opening_clean_r2SCAN": {"columns": ["opening_ang", "energy_J_per_m2", "traction_GPa", "gap_eV"], "rows": ["0 | 0.0 | 0.0 | 0.78", "0.25 | 0.279 | 21.0 | 0.52", "0.45 | 0.817 | 31.7 | 0.14", "0.59 | 1.286 | 33.8 | 0.0", "0.65 | 1.487 | 33.5 | 0.0", "0.9 | 2.298 | 28.2 | 0.0", "1.4 | 3.482 | 18.0 | 0.0", "2.2 | 4.394 | 6.51 | 0.0", "apart | 4.877 | – | 0.0"]}, "notes_on_the_results": {"doubts": ["From either of two starts, a single point for PBEsol's value kept under half the moments of the state that it repeats, so it may be another magnetic state's."]}, "run_times": ["r²SCAN relaxation of the crystal, in VASP (2 atoms): 70 s on 16 vCPUs (AMD EPYC).", "a search of cuts and their faces on the learned potential PET-MAD (14 atoms): 93 s on 16 vCPUs (AMD EPYC).", "r²SCAN relaxation of a slab, in VASP (14 atoms): 105 s on 16 vCPUs (AMD EPYC).", "r²SCAN trial of moments, in VASP (14 atoms): 1,219 s on 16 vCPUs (AMD EPYC).", "r²SCAN relaxation of a slab, from a shake, in VASP (14 atoms): 1,019 s on 16 vCPUs (AMD EPYC).", "a search of faces in a wider cell on the learned potential PET-MAD (56 atoms): 980 s on 16 vCPUs (AMD EPYC).", "r²SCAN relaxation of a slab, in VASP, 4 runs (56 atoms): 615 to 3,765 s each on 32 vCPUs (AMD EPYC).", "r²SCAN trial of moments, in VASP, 2 runs (56 atoms): 483 to 1,491 s each on 32 vCPUs (Intel Xeon).", "r²SCAN relaxation of a slab, from a shake, in VASP, 2 runs (56 atoms): 743 to 2,261 s each on 32 vCPUs (AMD EPYC, Intel Xeon).", "a search of a guest's sites on the learned potential PET-MAD (56 atoms): 285 s on 16 vCPUs (AMD EPYC).", "r²SCAN single point of the closed cell, in VASP, 5 runs (56 atoms): 136 to 515 s each on 32 vCPUs (AMD EPYC, Intel Xeon).", "r²SCAN single point of a slab, in VASP, 6 runs (56 atoms): 404 to 7,747 s each on 32 vCPUs (AMD EPYC, Intel Xeon).", "r²SCAN single point of a partly opened cut, in VASP, 13 runs (56 atoms): 449 to 6,086 s each on 32 vCPUs (AMD EPYC, Intel Xeon).", "PBEsol relaxation of the crystal, in VASP (2 atoms): 32 s on 16 vCPUs (AMD EPYC).", "PBEsol single point of the closed cell, in VASP, 2 runs (56 atoms): 166 to 321 s each on 32 vCPUs (Intel Xeon).", "PBEsol single point of a slab, in VASP, 5 runs (56 atoms): 249 to 1,422 s each on 32 vCPUs (AMD EPYC, Intel Xeon).", "PBEsol single point of a partly opened cut, in VASP, 2 runs (56 atoms): 215 to 288 s each on 32 vCPUs (AMD EPYC, Intel Xeon).", "r²SCAN+rVV10 single point of the closed cell, in VASP, 2 runs (56 atoms): 300 to 631 s each on 32 vCPUs (AMD EPYC, Intel Xeon).", "r²SCAN+rVV10 single point of a slab, in VASP, 4 runs (56 atoms): 581 to 2,769 s each on 32 vCPUs (AMD EPYC).", "r²SCAN+rVV10 single point of a partly opened cut, in VASP, 2 runs (56 atoms): 882 to 1,663 s each on 32 vCPUs (AMD EPYC, Intel Xeon).", "HSE06 single point of the closed cell, in VASP, 2 runs (56 atoms): 695 to 1,041 s each on 32 vCPUs (AMD EPYC).", "HSE06 single point of a slab, in VASP, 2 runs (56 atoms): 1,067 to 4,390 s each on 32 vCPUs (Intel Xeon).", "r²SCAN relaxation of the crystal with its guest, in VASP (56 atoms): 545 s on 32 vCPUs (AMD EPYC).", "r²SCAN relaxation of the crystal with its guest, from a shake, in VASP (56 atoms): 580 s on 32 vCPUs (AMD EPYC)."]}